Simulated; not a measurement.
{"material": "amorphous Si₆₀Y₂₃Mg₁₇ oxide", "family": "silicate, aluminate and oxynitride glasses", "design": {"Al": 0, "Mg": 17, "Sr": 0, "La": 0, "Y": 23, "Sc": 0, "Ta": 0, "Ti": 0, "nitrogen": 0}, "nominal_atomic_percent": {"Si": 22.1, "Y": 8.47, "Mg": 6.26, "O": 63.17}, "method": "One small cell of this glass, which a learned potential quenched from the melt. r²SCAN in the DFT code relaxed the atoms without spin, in a cell whose volume the potential had set, and HSE06 was run on the result. A gap lies between a cell's highest filled and lowest empty levels at Γ, so tail and defect states count. The formation energy is from the elements' crystals and O₂ and N₂ molecules, with no correction. The quench is many orders of magnitude faster than any real melt's, and the glass has no hydrogen or pores, so a deposited film may be denser or lighter. This composition may crystallise or unmix when it is really melted.", "check_against_measurements": "None of these values has been checked against measurements.", "atoms_in_the_cell": {"Mg": 5, "O": 50, "Si": 18, "Y": 6}, "shows_crystalline_order": false, "formation_energy_ev_per_atom": -3.097, "r2scan_gap_ev": 5.004, "hse06_gap_ev": 6.095, "relaxation": {"converged": true, "steps": 7, "energy_change_ev": -0.132, "largest_force_left_ev_per_angstrom": 0.051}, "structure_from_the_learned_potential": {"cubic_cell_side_angstrom": 10.236, "positions_angstrom": {"Mg": [[3.916, 9.424, 2.918], [2.417, 5.821, 9.498], [9.279, 1.146, 8.412], [6.348, 0.586, 3.768], [9.7, 4.618, 9.375]], "O": [[6.29, 2.639, 3.207], [1.98, 9.642, 3.247], [5.424, 2.685, 8.798], [8.651, 5.168, 7.638], [5.962, 3.734, 6.348], [10.183, 9.442, 4.973], [7.865, 2.456, 7.648], [3.631, 4.916, 6.481], [1.26, 5.679, 2.816], [6.252, 8.667, 3.918], [3.474, 10.045, 7.08], [2.984, 1.76, 9.565], [5.745, 8.694, 6.535], [5.757, 1.124, 6.699], [10.166, 7.652, 7.558], [3.476, 4.311, 9.585], [7.248, 0.032, 2.021], [0.357, 7.963, 1.947], [2.704, 6.906, 0.89], [0.309, 2.845, 9.032], [5.259, 9.768, 8.882], [5.923, 5.765, 7.899], [1.672, 9.895, 0.678], [1.117, 0.49, 8.312], [5.475, 6.35, 0.59], [8.431, 0.439, 10.086], [7.744, 5.516, 9.906], [4.242, 6.68, 2.942], [8.269, 7.599, 5.595], [4.716, 2.63, 1.094], [1.376, 5.336, 7.79], [5.411, 6.342, 5.375], [2.403, 7.539, 8.419], [7.732, 7.629, 8.313], [9.956, 1.627, 6.137], [0.573, 5.824, 0.192], [2.33, 2.765, 7.343], [1.844, 7.153, 5.805], [8.506, 3.763, 4.109], [7.205, 4.805, 2.073], [4.484, 0.991, 3.209], [8.017, 0.424, 4.622], [3.779, 3.632, 3.452], [8.687, 9.8, 7.114], [1.222, 4.268, 5.484], [9.781, 0.133, 2.225], [8.457, 2.462, 1.731], [4.567, 8.712, 1.145], [3.9, 8.551, 4.715], [7.628, 7.45, 1.533]], "Si": [[0.959, 9.525, 2.024], [1.631, 1.985, 8.604], [5.368, 7.995, 5.098], [1.364, 6.978, 7.313], [4.275, 7.116, 1.428], [9.207, 0.304, 5.666], [6.282, 2.501, 7.427], [4.17, 2.923, 9.831], [8.531, 0.862, 1.419], [8.694, 8.138, 7.029], [7.665, 3.441, 2.81], [1.124, 6.552, 1.512], [7.469, 5.996, 8.349], [4.674, 2.535, 2.732], [7.03, 6.03, 1.075], [2.15, 4.238, 6.775], [5.082, 9.983, 7.27], [5.264, 5.191, 6.526]], "Y": [[2.909, 9.555, 9.277], [9.249, 3.66, 6.035], [2.068, 9.369, 5.47], [2.87, 5.456, 4.141], [8.426, 8.551, 3.563], [6.705, 9.101, 0.15]]}}, "structure_relaxed_by_dft": {"cubic_cell_side_angstrom": 10.236, "positions_angstrom": {"Mg": [[3.853, 9.446, 2.872], [2.382, 5.825, 9.51], [9.278, 1.152, 8.378], [6.337, 0.556, 3.745], [9.713, 4.591, 9.381]], "O": [[6.311, 2.62, 3.202], [1.945, 9.641, 3.259], [5.384, 2.713, 8.743], [8.678, 5.162, 7.667], [5.978, 3.759, 6.31], [10.158, 9.399, 5.019], [7.854, 2.476, 7.631], [3.645, 4.91, 6.494], [1.227, 5.66, 2.809], [6.299, 8.608, 3.912], [3.498, 10.039, 7.094], [2.973, 1.783, 9.586], [5.773, 8.711, 6.524], [5.77, 1.131, 6.671], [10.209, 7.677, 7.545], [3.482, 4.346, 9.609], [7.236, 0.048, 1.994], [0.33, 7.952, 1.967], [2.671, 6.913, 0.891], [0.281, 2.827, 9.035], [5.308, 9.8, 8.871], [5.951, 5.781, 7.865], [1.7, 9.842, 0.694], [1.126, 0.493, 8.321], [5.4, 6.265, 0.675], [8.456, 0.45, 10.08], [7.672, 5.474, 9.915], [4.125, 6.788, 2.977], [8.291, 7.526, 5.632], [4.759, 2.641, 1.062], [1.39, 5.355, 7.78], [5.356, 6.366, 5.361], [2.424, 7.55, 8.439], [7.764, 7.61, 8.342], [9.913, 1.6, 6.181], [0.535, 5.825, 0.196], [2.31, 2.784, 7.372], [1.909, 7.184, 5.806], [8.523, 3.729, 4.118], [7.239, 4.823, 2.117], [4.495, 0.989, 3.154], [8.001, 0.363, 4.621], [3.822, 3.652, 3.394], [8.664, 9.774, 7.123], [1.26, 4.269, 5.484], [9.778, 0.135, 2.217], [8.472, 2.457, 1.733], [4.56, 8.694, 1.109], [3.947, 8.689, 4.713], [7.584, 7.442, 1.492]], "Si": [[0.936, 9.514, 2.015], [1.623, 1.988, 8.625], [5.365, 8.025, 5.093], [1.41, 6.998, 7.308], [4.228, 7.119, 1.449], [9.185, 0.274, 5.677], [6.27, 2.517, 7.394], [4.165, 2.949, 9.818], [8.534, 0.86, 1.411], [8.721, 8.118, 7.045], [7.68, 3.423, 2.819], [1.099, 6.55, 1.522], [7.483, 5.98, 8.36], [4.704, 2.536, 2.696], [6.975, 6.008, 1.083], [2.169, 4.251, 6.791], [5.105, 9.995, 7.261], [5.266, 5.206, 6.508]], "Y": [[2.945, 9.567, 9.283], [9.29, 3.661, 6.03], [2.075, 9.413, 5.475], [2.848, 5.428, 4.119], [8.455, 8.489, 3.618], [6.723, 9.114, 0.16]]}}, "run_times": ["a learned potential's quench at 7 K/ps in LAMMPS, 4 melts to a run, 4 runs (399 to 402 atoms): 3,793 to 4,166 s each on 4 vCPUs (AMD EPYC).", "a learned potential's quench of 6 small cells in LAMMPS (79 atoms): 273 s on 4 vCPUs (AMD EPYC).", "r²SCAN relaxation, 6 runs (79 to 81 atoms): 23 to 92 s each on 16 vCPUs (AMD EPYC).", "r²SCAN single point, 6 runs (79 to 81 atoms): 5 to 11 s each on 16 vCPUs (AMD EPYC).", "HSE06 single point, 6 runs (79 to 81 atoms): 16 to 30 s each on 16 vCPUs (AMD EPYC)."]}